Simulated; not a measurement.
{"series": "Thermal ALD on Rh(111) from [RhCl(CO)2]2", "what_changes": "the co-reactant", "about": "These values are gathered from the members' own records, and the series may have further members that aren't given here. A pair of members is compared in the methods that have both. The methods disagree on it if two put it in opposite orders, each by more than any stated margin, and it's otherwise too close to tell if one is within that margin. Signs are counted likewise. A percentage is null where the mean size is within the margin. Agreement between methods doesn't show that they're right.", "quantities": [{"quantity": "the lowest temperature at which the film grows, limited or not, in K", "methods_and_checks": ["Our own mean-field simulations of thermal ALD on one face of the film, every 25 °C from 50 to 650 °C, with rate constants from plane-wave DFT: rev-vdW-DF2's structures and vibrations, and each functional's single points. The model has only the film's own surface and buries free carbon only where a quantity says so, so it can miss the decomposition that ends a real window. It assumes that by-products never return, so that an uphill cycle can run, that a dose of Si or B limits itself, and that just one layer of a compound film can react in a cycle, and mixes freely. It also assumes that H and a co-reactant's own species don't crowd the precursor's, though in DFT's layers they do. Many windows rest on that, so a note gives rev-vdW-DF2's value with shared crowding where it differs. Each cycle has its own list of steps, whose choice can change a carbon-bearing precursor's growth hundreds of times, and decide whether there is any. A full layer can jam, since a step's products need their whole size in it, which can give a false lack of growth. Growth counts as the film's where it's near its composition, the precursor doesn't go on depositing with its residues, and no one foreign solid stays favoured, with over one atom a nm² of its foreign elements on the face, through all the doses (in unlimited growth, the precursor's) of the last cycle, or of most of the last ones where they swing. One usually is after some dose, so a real film may be impure. Growth doesn't count as self-limited where a longer dose of the precursor, or of a co-reactant with Al or Zn, was found to raise the deposit steeply, to several layers. All four functionals put every checked deposition from a halide, a carbonyl or RuO4 too far uphill, by about half of its enthalpy's mean size, so a lack of growth, or etching, may be false even where they agree. This model missed our pass mark against published processes (70% of each outcome right, and temperatures within 50 K, better than guessing their median and 75% in order). So did an earlier version, whose cases guided its changes. It ran at its own doses, on flat faces, and is fitted to no case, but wasn't built blind to any. Growth counted, self-limited or not, at any temperature that the paper tried, unless one foreign solid stayed favoured. The figures are rev-vdW-DF2's. Its new cases are too few for a pass. Of 6 processes that grew the metal, it grew it in 3, but all of those are just old cases with one more dose. In 6 that grew an oxide or a nitride, it grew no metal, but nothing else either. For 7 precursors, its temperatures of decomposition were a mean 219 K from the published ones (42% of the absolute temperature; +162 K with its sign), or 120 K (23%; +40 K) if their carbon can become graphite, against 85 K for guessing their median. Many of the published ones are only upper bounds, and one is disputed. On the old cases, which are no test of the changes, it grew the metal in 19 of the 24 that did (RPBE in 4, and rev-vdW-DF2 in 2 if every adsorbate crowds every other), and wrongly in 3 of the 11 that didn't. It was off by 78 K (16%; +58 K) in 18 lowest reported temperatures of growth, against 47 K for guessing, and by 267 K (50%; +255 K) in 8 of decomposition, or 126 K (24%; +37 K) with graphite, against 86 K. Temperatures outside 50 to 650 °C count as those ends, and without graphite 9 of the 15 precursors didn't decompose below 650 °C. Most of the processes that grew the metal burn the ligands of Ru, Rh or Ir, and none confirms the model's growth from a chloride, or of a silicide or an aluminide. The model also missed our pass mark on published processes for Co, Cu, Ni, Pt, W and four nitrides, with no silicide or aluminide among them. They were listed beforehand, but the model was then changed after runs on closely related cycles, and a few weren't calculated. In rev-vdW-DF2 it grew the metal in 13 of 15 that did (7 if every adsorbate crowds every other, and 4 in RPBE), though two of those were only a Cu precursor's own decomposition. The count stayed at 13 until more of nitrogen's steps were added, which made it 14, but that came after these results had been seen, so the gain is no test. It grew the metal in just 2 of 12 more that had been set aside as poorer tests. It grew a conducting nitride in 2 of 10 that did, and only from 450 °C. Of 28 that gave an oxide, another nitride or nothing, it wrongly grew the conductor in 11 (4 with that crowding), and nothing in 14. With O₂ or O₃ as the only co-reactant, all 12 processes of Co, Cu, Ni and W really gave oxides, but it gave the metal in 7. It was off by a mean 122 K (23% of the absolute temperature; +89 K with its sign) in 11 lowest reported temperatures of growth, most of all on the nitrides, against 79 K for guessing their median. In 11 temperatures of decomposition, many only bounds and none on Cu or Ni, it was off by 264 K (51%; +264 K), or 135 K (26%; +84 K) with graphite, against 66 K. Those figures count as 650 °C the 2 that didn't grow below that, and the 7 that didn't decompose (1 with graphite)."], "members": [{"member": "(CH3)2NNH2", "note": "None up to 923 K in rev-vdW-DF2, r²SCAN+rVV10 and optB88-vdW. With shared crowding, 523 K. The cycles already deposit from 473 K in rev-vdW-DF2 (solid C), 523 K in r²SCAN+rVV10 (solid C) and 473 K in optB88-vdW (solid C), and only the favouring of that solid keeps this from counting. How much of it would form wasn't calculated. The precursor's carbon has no sink in the model's main runs, so any that stays shuts the face, and limits the growth by assumption. A lack of deposition by the precursor alone, or a window's upper end, is therefore no sign that it's stable. In the other limit, if its carbon can also become graphite with no barrier, which may be too easy, the precursor alone first goes on depositing at 250 °C in rev-vdW-DF2. RhCl3 (which is assumed to be as volatile as RhI3) leaves as fast as its vapour pressure in the model allows at 475 to 650 °C in rev-vdW-DF2; 550 to 650 °C in r²SCAN+rVV10; 525 to 650 °C in optB88-vdW. That rate is an upper bound, and the pressure can be several powers of ten off, so any etching, onset or end of growth there is unsure. ", "RPBE": 423.0}, {"member": "(CH3)3CNH2", "note": "The precursor's carbon has no sink in the model's main runs, so any that stays shuts the face, and limits the growth by assumption. A lack of deposition by the precursor alone, or a window's upper end, is therefore no sign that it's stable. In the other limit, if its carbon can also become graphite with no barrier, which may be too easy, the precursor alone first goes on depositing at 250 °C in rev-vdW-DF2. RhCl3 (which is assumed to be as volatile as RhI3) leaves as fast as its vapour pressure in the model allows at 475 to 650 °C in rev-vdW-DF2; 550 to 650 °C in r²SCAN+rVV10; 525 to 650 °C in optB88-vdW. That rate is an upper bound, and the pressure can be several powers of ten off, so any etching, onset or end of growth there is unsure.", "rev-vdW-DF2": 523.0, "r²SCAN+rVV10": 573.0, "optB88-vdW": 523.0, "RPBE": 423.0}, {"member": "Al(CH3)3", "note": "None up to 923 K in rev-vdW-DF2. With shared crowding, 673 K. The cycles already deposit from 423 K in rev-vdW-DF2 (solid C), 473 K in r²SCAN+rVV10 (solid C), 423 K in optB88-vdW (solid C) and 398 K in RPBE (solid C), and only the favouring of that solid keeps this from counting. How much of it would form wasn't calculated. The precursor's carbon has no sink in the model's main runs, so any that stays shuts the face, and limits the growth by assumption. A lack of deposition by the precursor alone, or a window's upper end, is therefore no sign that it's stable. In the other limit, if its carbon can also become graphite with no barrier, which may be too easy, the precursor alone first goes on depositing at 250 °C in rev-vdW-DF2. AlCl or RhCl3 (which is assumed to be as volatile as RhI3) leaves as fast as its vapour pressure in the model allows at 475 to 650 °C in rev-vdW-DF2; 300 to 400 and 550 to 650 °C in r²SCAN+rVV10; 525 to 650 °C in optB88-vdW. That rate is an upper bound, and the pressure can be several powers of ten off, so any etching, onset or end of growth there is unsure. It may be saturated, since one layer of Al can reduce about 70 of a monohalide. Growth counts as self-limited at 325 °C in r²SCAN+rVV10, though it's unlimited at a lower temperature. Only thresholds tell the two apart, so it may still rise in step with the dose. Such swings need the model's uniform layer, and may not be real. Near or below the simulated amounts of CHC*, DFT's layers rebuild the face or react, so their saturation is unsure, and a real face may go on reacting.", "r²SCAN+rVV10": 573.0, "optB88-vdW": 523.0, "RPBE": 473.0}, {"member": "AlH3(N(CH3)3)", "note": "None up to 923 K in rev-vdW-DF2, r²SCAN+rVV10 and optB88-vdW. The cycles already deposit from 398 K in r²SCAN+rVV10 (solid RhAl) and 348 K in RPBE (solid RhAl), and only the favouring of that solid keeps this from counting. How much of it would form wasn't calculated. The precursor's carbon has no sink in the model's main runs, so any that stays shuts the face, and limits the growth by assumption. A lack of deposition by the precursor alone, or a window's upper end, is therefore no sign that it's stable. In the other limit, if its carbon can also become graphite with no barrier, which may be too easy, the precursor alone first goes on depositing at 250 °C in rev-vdW-DF2. That rate is an upper bound, and the pressure can be several powers of ten off, so any etching, onset or end of growth there is unsure. Such swings need the model's uniform layer, and may not be real. Near or below the simulated amounts of AlCl*, DFT's layers rebuild the face or react, so their saturation is unsure, and a real face may go on reacting.", "RPBE": 423.0}, {"member": "B2H6", "note": "With shared crowding, 473 K. The cycles already deposit from 373 K in rev-vdW-DF2 (solid RhB), 423 K in r²SCAN+rVV10 (solid RhB), 373 K in optB88-vdW (solid Rh5B4) and 323 K in RPBE (solid Rh5B4), and only the favouring of that solid keeps this from counting. How much of it would form wasn't calculated. The model keeps such atoms on top, for another dose to remove, so a real film may be less pure, or that solid. The precursor's carbon has no sink in the model's main runs, so any that stays shuts the face, and limits the growth by assumption. A lack of deposition by the precursor alone, or a window's upper end, is therefore no sign that it's stable. In the other limit, if its carbon can also become graphite with no barrier, which may be too easy, the precursor alone first goes on depositing at 250 °C in rev-vdW-DF2. RhCl3 (which is assumed to be as volatile as RhI3) leaves as fast as its vapour pressure in the model allows at 475 to 650 °C in rev-vdW-DF2; 550 to 650 °C in r²SCAN+rVV10; 525 to 650 °C in optB88-vdW. That rate is an upper bound, and the pressure can be several powers of ten off, so any etching, onset or end of growth there is unsure. It may be saturated, since one layer of Si or B can reduce about 70. Near or below the simulated amounts of B*, DFT's layers rebuild the face or react, so their saturation is unsure, and a real face may go on reacting.", "rev-vdW-DF2": 423.0, "r²SCAN+rVV10": 473.0, "optB88-vdW": 398.0, "RPBE": 398.0}, {"member": "CH3CH(CH3)OH", "note": "The precursor's carbon has no sink in the model's main runs, so any that stays shuts the face, and limits the growth by assumption. A lack of deposition by the precursor alone, or a window's upper end, is therefore no sign that it's stable. In the other limit, if its carbon can also become graphite with no barrier, which may be too easy, the precursor alone first goes on depositing at 250 °C in rev-vdW-DF2. RhCl3 (which is assumed to be as volatile as RhI3) leaves as fast as its vapour pressure in the model allows at 475 to 650 °C in rev-vdW-DF2; 550 to 650 °C in r²SCAN+rVV10; 525 to 650 °C in optB88-vdW. That rate is an upper bound, and the pressure can be several powers of ten off, so any etching, onset or end of growth there is unsure.", "rev-vdW-DF2": 523.0, "r²SCAN+rVV10": 573.0, "optB88-vdW": 523.0, "RPBE": 423.0}, {"member": "CH3CH2I and then H2", "note": "The cycles already deposit from 373 K in rev-vdW-DF2 (solid C) and 373 K in optB88-vdW (solid C), and only the favouring of that solid keeps this from counting. How much of it would form wasn't calculated. The precursor's carbon has no sink in the model's main runs, so any that stays shuts the face, and limits the growth by assumption. A lack of deposition by the precursor alone, or a window's upper end, is therefore no sign that it's stable. In the other limit, if its carbon can also become graphite with no barrier, which may be too easy, the precursor alone first goes on depositing at 250 °C in rev-vdW-DF2. RhCl3 (which is assumed to be as volatile as RhI3) leaves as fast as its vapour pressure in the model allows at 475 to 650 °C in rev-vdW-DF2; 550 to 650 °C in r²SCAN+rVV10; 525 to 650 °C in optB88-vdW. That rate is an upper bound, and the pressure can be several powers of ten off, so any etching, onset or end of growth there is unsure.", "rev-vdW-DF2": 398.0, "r²SCAN+rVV10": 423.0, "optB88-vdW": 398.0, "RPBE": 348.0}, {"member": "CH3CH2OH", "note": "The precursor's carbon has no sink in the model's main runs, so any that stays shuts the face, and limits the growth by assumption. A lack of deposition by the precursor alone, or a window's upper end, is therefore no sign that it's stable. In the other limit, if its carbon can also become graphite with no barrier, which may be too easy, the precursor alone first goes on depositing at 250 °C in rev-vdW-DF2. RhCl3 (which is assumed to be as volatile as RhI3) leaves as fast as its vapour pressure in the model allows at 475 to 650 °C in rev-vdW-DF2; 550 to 650 °C in r²SCAN+rVV10; 525 to 650 °C in optB88-vdW. That rate is an upper bound, and the pressure can be several powers of ten off, so any etching, onset or end of growth there is unsure.", "rev-vdW-DF2": 523.0, "r²SCAN+rVV10": 573.0, "optB88-vdW": 523.0, "RPBE": 423.0}, {"member": "CH3OH", "note": "The precursor's carbon has no sink in the model's main runs, so any that stays shuts the face, and limits the growth by assumption. A lack of deposition by the precursor alone, or a window's upper end, is therefore no sign that it's stable. In the other limit, if its carbon can also become graphite with no barrier, which may be too easy, the precursor alone first goes on depositing at 250 °C in rev-vdW-DF2. RhCl3 (which is assumed to be as volatile as RhI3) leaves as fast as its vapour pressure in the model allows at 475 to 650 °C in rev-vdW-DF2; 550 to 650 °C in r²SCAN+rVV10; 525 to 650 °C in optB88-vdW. That rate is an upper bound, and the pressure can be several powers of ten off, so any etching, onset or end of growth there is unsure.", "rev-vdW-DF2": 523.0, "r²SCAN+rVV10": 573.0, "optB88-vdW": 523.0, "RPBE": 423.0}, {"member": "H2", "note": "With shared crowding, 398 K. The precursor's carbon has no sink in the model's main runs, so any that stays shuts the face, and limits the growth by assumption. A lack of deposition by the precursor alone, or a window's upper end, is therefore no sign that it's stable. In the other limit, if its carbon can also become graphite with no barrier, which may be too easy, the precursor alone first goes on depositing at 250 °C in rev-vdW-DF2. RhCl3 (which is assumed to be as volatile as RhI3) leaves as fast as its vapour pressure in the model allows at 475 to 650 °C in rev-vdW-DF2; 550 to 650 °C in r²SCAN+rVV10; 525 to 650 °C in optB88-vdW. That rate is an upper bound, and the pressure can be several powers of ten off, so any etching, onset or end of growth there is unsure.", "rev-vdW-DF2": 373.0, "r²SCAN+rVV10": 423.0, "optB88-vdW": 373.0, "RPBE": 348.0}, {"member": "H2O", "note": "The precursor's carbon has no sink in the model's main runs, so any that stays shuts the face, and limits the growth by assumption. A lack of deposition by the precursor alone, or a window's upper end, is therefore no sign that it's stable. In the other limit, if its carbon can also become graphite with no barrier, which may be too easy, the precursor alone first goes on depositing at 250 °C in rev-vdW-DF2. RhCl3 (which is assumed to be as volatile as RhI3) leaves as fast as its vapour pressure in the model allows at 475 to 650 °C in rev-vdW-DF2; 550 to 650 °C in r²SCAN+rVV10; 525 to 650 °C in optB88-vdW. That rate is an upper bound, and the pressure can be several powers of ten off, so any etching, onset or end of growth there is unsure.", "rev-vdW-DF2": 523.0, "r²SCAN+rVV10": 573.0, "optB88-vdW": 523.0, "RPBE": 423.0}, {"member": "H2O2", "note": "With shared crowding, 523 K. The model keeps such atoms on top, for another dose to remove, so a real film may be less pure, or that solid. The precursor's carbon has no sink in the model's main runs, so any that stays shuts the face, and limits the growth by assumption. A lack of deposition by the precursor alone, or a window's upper end, is therefore no sign that it's stable. In the other limit, if its carbon can also become graphite with no barrier, which may be too easy, the precursor alone first goes on depositing at 250 °C in rev-vdW-DF2. RhCl3 (which is assumed to be as volatile as RhI3) leaves as fast as its vapour pressure in the model allows at 475 to 650 °C in rev-vdW-DF2; 550 to 650 °C in r²SCAN+rVV10; 525 to 650 °C in optB88-vdW. That rate is an upper bound, and the pressure can be several powers of ten off, so any etching, onset or end of growth there is unsure.", "rev-vdW-DF2": 398.0, "r²SCAN+rVV10": 423.0, "optB88-vdW": 448.0, "RPBE": 423.0}, {"member": "HCHO", "note": "With shared crowding, 448 K. The precursor's carbon has no sink in the model's main runs, so any that stays shuts the face, and limits the growth by assumption. A lack of deposition by the precursor alone, or a window's upper end, is therefore no sign that it's stable. In the other limit, if its carbon can also become graphite with no barrier, which may be too easy, the precursor alone first goes on depositing at 250 °C in rev-vdW-DF2. RhCl3 (which is assumed to be as volatile as RhI3) leaves as fast as its vapour pressure in the model allows at 475 to 650 °C in rev-vdW-DF2; 550 to 650 °C in r²SCAN+rVV10; 525 to 650 °C in optB88-vdW. That rate is an upper bound, and the pressure can be several powers of ten off, so any etching, onset or end of growth there is unsure.", "rev-vdW-DF2": 398.0, "r²SCAN+rVV10": 423.0, "optB88-vdW": 373.0, "RPBE": 398.0}, {"member": "HCOOH", "note": "With shared crowding, 523 K. The precursor's carbon has no sink in the model's main runs, so any that stays shuts the face, and limits the growth by assumption. A lack of deposition by the precursor alone, or a window's upper end, is therefore no sign that it's stable. In the other limit, if its carbon can also become graphite with no barrier, which may be too easy, the precursor alone first goes on depositing at 250 °C in rev-vdW-DF2. RhCl3 (which is assumed to be as volatile as RhI3) leaves as fast as its vapour pressure in the model allows at 475 to 650 °C in rev-vdW-DF2; 550 to 650 °C in r²SCAN+rVV10; 525 to 650 °C in optB88-vdW. That rate is an upper bound, and the pressure can be several powers of ten off, so any etching, onset or end of growth there is unsure. Such swings need the model's uniform layer, and may not be real.", "rev-vdW-DF2": 398.0, "r²SCAN+rVV10": 448.0, "optB88-vdW": 423.0, "RPBE": 423.0}, {"member": "HI and then H2", "note": "With shared crowding, 448 K. The precursor's carbon has no sink in the model's main runs, so any that stays shuts the face, and limits the growth by assumption. A lack of deposition by the precursor alone, or a window's upper end, is therefore no sign that it's stable. In the other limit, if its carbon can also become graphite with no barrier, which may be too easy, the precursor alone first goes on depositing at 250 °C in rev-vdW-DF2. RhCl3 (which is assumed to be as volatile as RhI3) leaves as fast as its vapour pressure in the model allows at 475 to 650 °C in rev-vdW-DF2; 550 to 650 °C in r²SCAN+rVV10; 525 to 650 °C in optB88-vdW. That rate is an upper bound, and the pressure can be several powers of ten off, so any etching, onset or end of growth there is unsure.", "rev-vdW-DF2": 398.0, "r²SCAN+rVV10": 423.0, "optB88-vdW": 373.0, "RPBE": 348.0}, {"member": "N2H4", "note": "With shared crowding, 498 K. The precursor's carbon has no sink in the model's main runs, so any that stays shuts the face, and limits the growth by assumption. A lack of deposition by the precursor alone, or a window's upper end, is therefore no sign that it's stable. In the other limit, if its carbon can also become graphite with no barrier, which may be too easy, the precursor alone first goes on depositing at 250 °C in rev-vdW-DF2. RhCl3 (which is assumed to be as volatile as RhI3) leaves as fast as its vapour pressure in the model allows at 475 to 650 °C in rev-vdW-DF2; 550 to 650 °C in r²SCAN+rVV10; 525 to 650 °C in optB88-vdW. That rate is an upper bound, and the pressure can be several powers of ten off, so any etching, onset or end of growth there is unsure.", "rev-vdW-DF2": 423.0, "r²SCAN+rVV10": 448.0, "optB88-vdW": 448.0, "RPBE": 423.0}, {"member": "N2O", "note": "The precursor's carbon has no sink in the model's main runs, so any that stays shuts the face, and limits the growth by assumption. A lack of deposition by the precursor alone, or a window's upper end, is therefore no sign that it's stable. In the other limit, if its carbon can also become graphite with no barrier, which may be too easy, the precursor alone first goes on depositing at 250 °C in rev-vdW-DF2. RhCl3 (which is assumed to be as volatile as RhI3) leaves as fast as its vapour pressure in the model allows at 475 to 650 °C in rev-vdW-DF2; 550 to 650 °C in r²SCAN+rVV10; 525 to 650 °C in optB88-vdW. That rate is an upper bound, and the pressure can be several powers of ten off, so any etching, onset or end of growth there is unsure.", "rev-vdW-DF2": 523.0, "r²SCAN+rVV10": 573.0, "optB88-vdW": 498.0, "RPBE": 423.0}, {"member": "NH3", "note": "Its outcome depends on steps whose tops weren't found. The precursor's carbon has no sink in the model's main runs, so any that stays shuts the face, and limits the growth by assumption. A lack of deposition by the precursor alone, or a window's upper end, is therefore no sign that it's stable. In the other limit, if its carbon can also become graphite with no barrier, which may be too easy, the precursor alone first goes on depositing at 250 °C in rev-vdW-DF2. RhCl3 (which is assumed to be as volatile as RhI3) leaves as fast as its vapour pressure in the model allows at 475 to 650 °C in rev-vdW-DF2; 550 to 650 °C in r²SCAN+rVV10; 525 to 650 °C in optB88-vdW. That rate is an upper bound, and the pressure can be several powers of ten off, so any etching, onset or end of growth there is unsure.", "rev-vdW-DF2": 523.0, "r²SCAN+rVV10": 548.0, "optB88-vdW": 523.0, "RPBE": 423.0}, {"member": "NH3 and then H2", "note": "The precursor's carbon has no sink in the model's main runs, so any that stays shuts the face, and limits the growth by assumption. A lack of deposition by the precursor alone, or a window's upper end, is therefore no sign that it's stable. In the other limit, if its carbon can also become graphite with no barrier, which may be too easy, the precursor alone first goes on depositing at 250 °C in rev-vdW-DF2. RhCl3 (which is assumed to be as volatile as RhI3) leaves as fast as its vapour pressure in the model allows at 475 to 650 °C in rev-vdW-DF2; 550 to 650 °C in r²SCAN+rVV10; 525 to 650 °C in optB88-vdW. That rate is an upper bound, and the pressure can be several powers of ten off, so any etching, onset or end of growth there is unsure.", "rev-vdW-DF2": 373.0, "r²SCAN+rVV10": 423.0, "optB88-vdW": 373.0, "RPBE": 348.0}, {"member": "O2", "note": "At 250 °C rev-vdW-DF2 favours solid RhO2 after O2, by 0.34 eV an atom. The model keeps such atoms on top, for another dose to remove, so a real film may be less pure, or that solid. The precursor's carbon has no sink in the model's main runs, so any that stays shuts the face, and limits the growth by assumption. A lack of deposition by the precursor alone, or a window's upper end, is therefore no sign that it's stable. In the other limit, if its carbon can also become graphite with no barrier, which may be too easy, the precursor alone first goes on depositing at 250 °C in rev-vdW-DF2. RhCl3 (which is assumed to be as volatile as RhI3) or RhO2 leaves as fast as its vapour pressure in the model allows at 475 to 650 °C in rev-vdW-DF2; 550 to 650 °C in r²SCAN+rVV10; 525 to 650 °C in optB88-vdW; 350 to 400 °C in RPBE. That rate is an upper bound, and the pressure can be several powers of ten off, so any etching, onset or end of growth there is unsure.", "rev-vdW-DF2": 523.0, "r²SCAN+rVV10": 548.0, "optB88-vdW": 498.0, "RPBE": 623.0}, {"member": "O2 and then CH3OH", "note": "At 250 °C rev-vdW-DF2 favours solid RhO2 after O2, by 0.34 eV an atom; and RhO2 after CH3OH, by 0.20 eV an atom. The model keeps such atoms on top, for another dose to remove, so a real film may be less pure, or that solid. The precursor's carbon has no sink in the model's main runs, so any that stays shuts the face, and limits the growth by assumption. A lack of deposition by the precursor alone, or a window's upper end, is therefore no sign that it's stable. In the other limit, if its carbon can also become graphite with no barrier, which may be too easy, the precursor alone first goes on depositing at 250 °C in rev-vdW-DF2. RhCl3 (which is assumed to be as volatile as RhI3) or RhO2 leaves as fast as its vapour pressure in the model allows at 475 to 650 °C in rev-vdW-DF2; 550 to 650 °C in r²SCAN+rVV10; 525 to 650 °C in optB88-vdW; 350 to 400 °C in RPBE. That rate is an upper bound, and the pressure can be several powers of ten off, so any etching, onset or end of growth there is unsure.", "rev-vdW-DF2": 498.0, "r²SCAN+rVV10": 548.0, "optB88-vdW": 498.0, "RPBE": 598.0}, {"member": "O2 and then H2", "note": "Perhaps lower in rev-vdW-DF2. With shared crowding, 373 K. The precursor's carbon has no sink in the model's main runs, so any that stays shuts the face, and limits the growth by assumption. A lack of deposition by the precursor alone, or a window's upper end, is therefore no sign that it's stable. In the other limit, if its carbon can also become graphite with no barrier, which may be too easy, the precursor alone first goes on depositing at 250 °C in rev-vdW-DF2. RhCl3 (which is assumed to be as volatile as RhI3) or RhO2 leaves as fast as its vapour pressure in the model allows at 475 to 650 °C in rev-vdW-DF2; 550 to 650 °C in r²SCAN+rVV10; 525 to 650 °C in optB88-vdW; 350 to 400 °C in RPBE. That rate is an upper bound, and the pressure can be several powers of ten off, so any etching, onset or end of growth there is unsure. At 75 °C in optB88-vdW the face grows under a layer of RhCl3*, whose volatility is assumed and whose size is rough, so that growth may be false.", "rev-vdW-DF2": 323.0, "r²SCAN+rVV10": 373.0, "optB88-vdW": 348.0, "RPBE": 348.0}, {"member": "O2 and then NH3", "note": "With shared crowding, 498 K. At 250 °C rev-vdW-DF2 favours solid RhO2 after O2, by 0.34 eV an atom. The model keeps such atoms on top, for another dose to remove, so a real film may be less pure, or that solid. The precursor's carbon has no sink in the model's main runs, so any that stays shuts the face, and limits the growth by assumption. A lack of deposition by the precursor alone, or a window's upper end, is therefore no sign that it's stable. In the other limit, if its carbon can also become graphite with no barrier, which may be too easy, the precursor alone first goes on depositing at 250 °C in rev-vdW-DF2. RhCl3 (which is assumed to be as volatile as RhI3) or RhO2 leaves as fast as its vapour pressure in the model allows at 475 to 650 °C in rev-vdW-DF2; 550 to 650 °C in r²SCAN+rVV10; 525 to 650 °C in optB88-vdW; 350 to 400 °C in RPBE. That rate is an upper bound, and the pressure can be several powers of ten off, so any etching, onset or end of growth there is unsure. Such swings need the model's uniform layer, and may not be real.", "rev-vdW-DF2": 473.0, "r²SCAN+rVV10": 523.0, "optB88-vdW": 473.0, "RPBE": 598.0}, {"member": "O3", "note": "At 250 °C rev-vdW-DF2 favours solid RhO2 after O3, by 1.28 eV an atom. The model keeps such atoms on top, for another dose to remove, so a real film may be less pure, or that solid. The precursor's carbon has no sink in the model's main runs, so any that stays shuts the face, and limits the growth by assumption. A lack of deposition by the precursor alone, or a window's upper end, is therefore no sign that it's stable. In the other limit, if its carbon can also become graphite with no barrier, which may be too easy, the precursor alone first goes on depositing at 250 °C in rev-vdW-DF2. RhCl3 (which is assumed to be as volatile as RhI3) or RhO2 leaves as fast as its vapour pressure in the model allows at 475 to 650 °C in rev-vdW-DF2; 550 to 650 °C in r²SCAN+rVV10; 525 to 650 °C in optB88-vdW; 350 °C in RPBE. That rate is an upper bound, and the pressure can be several powers of ten off, so any etching, onset or end of growth there is unsure.", "rev-vdW-DF2": 498.0, "r²SCAN+rVV10": 523.0, "optB88-vdW": 473.0, "RPBE": 648.0}, {"member": "O3 and then H2", "note": "Perhaps lower in rev-vdW-DF2. With shared crowding, 473 K. At 175 °C rev-vdW-DF2 favours solid RhO2 after O3, by 1.38 eV an atom. The model keeps such atoms on top, for another dose to remove, so a real film may be less pure, or that solid. The precursor's carbon has no sink in the model's main runs, so any that stays shuts the face, and limits the growth by assumption. A lack of deposition by the precursor alone, or a window's upper end, is therefore no sign that it's stable. In the other limit, if its carbon can also become graphite with no barrier, which may be too easy, the precursor alone first goes on depositing at 250 °C in rev-vdW-DF2. RhCl3 (which is assumed to be as volatile as RhI3) leaves as fast as its vapour pressure in the model allows at 475 to 650 °C in rev-vdW-DF2; 550 to 650 °C in r²SCAN+rVV10; 525 to 650 °C in optB88-vdW. That rate is an upper bound, and the pressure can be several powers of ten off, so any etching, onset or end of growth there is unsure. Such swings need the model's uniform layer, and may not be real. At 75 °C in optB88-vdW the face grows under a layer of RhCl3*, whose volatility is assumed and whose size is rough, so that growth may be false.", "rev-vdW-DF2": 323.0, "r²SCAN+rVV10": 373.0, "optB88-vdW": 348.0, "RPBE": 348.0}, {"member": "Si2H6", "note": "With shared crowding, none. The cycles already deposit from 373 K in rev-vdW-DF2 (solid RhSi), 398 K in r²SCAN+rVV10 (solid RhSi), 373 K in optB88-vdW (solid RhSi) and 323 K in RPBE (solid RhSi), and only the favouring of that solid keeps this from counting. How much of it would form wasn't calculated. The precursor's carbon has no sink in the model's main runs, so any that stays shuts the face, and limits the growth by assumption. A lack of deposition by the precursor alone, or a window's upper end, is therefore no sign that it's stable. In the other limit, if its carbon can also become graphite with no barrier, which may be too easy, the precursor alone first goes on depositing at 250 °C in rev-vdW-DF2. RhCl3 (which is assumed to be as volatile as RhI3) leaves as fast as its vapour pressure in the model allows at 475 to 650 °C in rev-vdW-DF2; 550 to 650 °C in r²SCAN+rVV10; 525 to 650 °C in optB88-vdW. That rate is an upper bound, and the pressure can be several powers of ten off, so any etching, onset or end of growth there is unsure. It may be saturated, since one layer of Si or B can reduce about 70.", "rev-vdW-DF2": 548.0, "r²SCAN+rVV10": 598.0, "optB88-vdW": 548.0, "RPBE": 523.0}, {"member": "SiH4", "note": "With shared crowding, none. The cycles already deposit from 398 K in rev-vdW-DF2 (solid RhSi), 398 K in r²SCAN+rVV10 (solid RhSi), 373 K in optB88-vdW (solid RhSi) and 348 K in RPBE (solid RhSi), and only the favouring of that solid keeps this from counting. How much of it would form wasn't calculated. The precursor's carbon has no sink in the model's main runs, so any that stays shuts the face, and limits the growth by assumption. A lack of deposition by the precursor alone, or a window's upper end, is therefore no sign that it's stable. In the other limit, if its carbon can also become graphite with no barrier, which may be too easy, the precursor alone first goes on depositing at 250 °C in rev-vdW-DF2. RhCl3 (which is assumed to be as volatile as RhI3) leaves as fast as its vapour pressure in the model allows at 475 to 650 °C in rev-vdW-DF2; 550 to 650 °C in r²SCAN+rVV10; 525 to 650 °C in optB88-vdW. That rate is an upper bound, and the pressure can be several powers of ten off, so any etching, onset or end of growth there is unsure. It may be saturated, since one layer of Si or B can reduce about 70. At 75 °C in RPBE the cycles don't settle, but swing, and their mean is given. Such swings need the model's uniform layer, and may not be real.", "rev-vdW-DF2": 548.0, "r²SCAN+rVV10": 598.0, "optB88-vdW": 548.0, "RPBE": 523.0}, {"member": "Zn(C2H5)2", "note": "None up to 923 K in rev-vdW-DF2, r²SCAN+rVV10, optB88-vdW and RPBE. With shared crowding, 523 K. The cycles already deposit from 448 K in rev-vdW-DF2 (solid C), 923 K in r²SCAN+rVV10 (solid C), 423 K in optB88-vdW (solid C) and 398 K in RPBE (solid C), and only the favouring of that solid keeps this from counting. How much of it would form wasn't calculated. The precursor's carbon has no sink in the model's main runs, so any that stays shuts the face, and limits the growth by assumption. A lack of deposition by the precursor alone, or a window's upper end, is therefore no sign that it's stable. In the other limit, if its carbon can also become graphite with no barrier, which may be too easy, the precursor alone first goes on depositing at 250 °C in rev-vdW-DF2. That rate is an upper bound, and the pressure can be several powers of ten off, so any etching, onset or end of growth there is unsure. It may be saturated, since one layer of Zn can reduce about 45 of a monohalide. Only thresholds tell the two apart, so it may still rise in step with the dose. Near or below the simulated amounts of CHC*, DFT's layers rebuild the face or react, so their saturation is unsure, and a real face may go on reacting."}, {"member": "chd", "note": "With shared crowding, 523 K. The model keeps such atoms on top, for another dose to remove, so a real film may be less pure, or that solid. The precursor's carbon has no sink in the model's main runs, so any that stays shuts the face, and limits the growth by assumption. A lack of deposition by the precursor alone, or a window's upper end, is therefore no sign that it's stable. In the other limit, if its carbon can also become graphite with no barrier, which may be too easy, the precursor alone first goes on depositing at 250 °C in rev-vdW-DF2. RhCl3 (which is assumed to be as volatile as RhI3) leaves as fast as its vapour pressure in the model allows at 475 to 650 °C in rev-vdW-DF2; 550 to 650 °C in r²SCAN+rVV10; 525 to 650 °C in optB88-vdW. That rate is an upper bound, and the pressure can be several powers of ten off, so any etching, onset or end of growth there is unsure. Such swings need the model's uniform layer, and may not be real.", "rev-vdW-DF2": 373.0, "r²SCAN+rVV10": 423.0, "optB88-vdW": 373.0, "RPBE": 423.0}], "agreement": {"margin": 25.0, "all methods but RPBE": {"on_each_member's_sign": {"agree": 26, "disagree": 0}, "on_each_pair's_order": {"agree": 187, "disagree": 1, "too_close_to_tell": 137}}, "all methods": {"on_each_member's_sign": {"agree": 26, "disagree": 0}, "on_each_pair's_order": {"agree": 130, "disagree": 25, "too_close_to_tell": 170}}, "optB88-vdW against r²SCAN+rVV10": {"on_each_member's_sign": {"agree": 26, "disagree": 0}, "on_each_pair's_order": {"agree": 194, "disagree": 1, "too_close_to_tell": 130}, "mean_difference": -42.3, "mean_absolute_difference_as_percent_of_the_mean_size": 8.9, "mean_absolute_difference_in_changes_between_members_as_percent_of_their_mean_size": 22.7}, "rev-vdW-DF2 against r²SCAN+rVV10": {"on_each_member's_sign": {"agree": 25, "disagree": 0}, "on_each_pair's_order": {"agree": 191, "disagree": 0, "too_close_to_tell": 109}, "mean_difference": -42.0, "mean_absolute_difference_as_percent_of_the_mean_size": 8.5, "mean_absolute_difference_in_changes_between_members_as_percent_of_their_mean_size": 13.1}, "RPBE against r²SCAN+rVV10": {"on_each_member's_sign": {"agree": 26, "disagree": 0}, "on_each_pair's_order": {"agree": 144, "disagree": 22, "too_close_to_tell": 159}, "mean_difference": -55.8, "mean_absolute_difference_as_percent_of_the_mean_size": 16.2, "mean_absolute_difference_in_changes_between_members_as_percent_of_their_mean_size": 102.1}}}, {"quantity": "the width of the film's window of self-limited growth up to 400 °C, in K (25 for each temperature in it)", "methods_and_checks": ["Our own mean-field simulations of thermal ALD on one face of the film, every 25 °C from 50 to 650 °C, with rate constants from plane-wave DFT: rev-vdW-DF2's structures and vibrations, and each functional's single points. The model has only the film's own surface and buries free carbon only where a quantity says so, so it can miss the decomposition that ends a real window. It assumes that by-products never return, so that an uphill cycle can run, that a dose of Si or B limits itself, and that just one layer of a compound film can react in a cycle, and mixes freely. It also assumes that H and a co-reactant's own species don't crowd the precursor's, though in DFT's layers they do. Many windows rest on that, so a note gives rev-vdW-DF2's value with shared crowding where it differs. Each cycle has its own list of steps, whose choice can change a carbon-bearing precursor's growth hundreds of times, and decide whether there is any. A full layer can jam, since a step's products need their whole size in it, which can give a false lack of growth. Growth counts as the film's where it's near its composition, the precursor doesn't go on depositing with its residues, and no one foreign solid stays favoured, with over one atom a nm² of its foreign elements on the face, through all the doses (in unlimited growth, the precursor's) of the last cycle, or of most of the last ones where they swing. One usually is after some dose, so a real film may be impure. Growth doesn't count as self-limited where a longer dose of the precursor, or of a co-reactant with Al or Zn, was found to raise the deposit steeply, to several layers. All four functionals put every checked deposition from a halide, a carbonyl or RuO4 too far uphill, by about half of its enthalpy's mean size, so a lack of growth, or etching, may be false even where they agree. This model missed our pass mark against published processes (70% of each outcome right, and temperatures within 50 K, better than guessing their median and 75% in order). So did an earlier version, whose cases guided its changes. It ran at its own doses, on flat faces, and is fitted to no case, but wasn't built blind to any. Growth counted, self-limited or not, at any temperature that the paper tried, unless one foreign solid stayed favoured. The figures are rev-vdW-DF2's. Its new cases are too few for a pass. Of 6 processes that grew the metal, it grew it in 3, but all of those are just old cases with one more dose. In 6 that grew an oxide or a nitride, it grew no metal, but nothing else either. For 7 precursors, its temperatures of decomposition were a mean 219 K from the published ones (42% of the absolute temperature; +162 K with its sign), or 120 K (23%; +40 K) if their carbon can become graphite, against 85 K for guessing their median. Many of the published ones are only upper bounds, and one is disputed. On the old cases, which are no test of the changes, it grew the metal in 19 of the 24 that did (RPBE in 4, and rev-vdW-DF2 in 2 if every adsorbate crowds every other), and wrongly in 3 of the 11 that didn't. It was off by 78 K (16%; +58 K) in 18 lowest reported temperatures of growth, against 47 K for guessing, and by 267 K (50%; +255 K) in 8 of decomposition, or 126 K (24%; +37 K) with graphite, against 86 K. Temperatures outside 50 to 650 °C count as those ends, and without graphite 9 of the 15 precursors didn't decompose below 650 °C. Most of the processes that grew the metal burn the ligands of Ru, Rh or Ir, and none confirms the model's growth from a chloride, or of a silicide or an aluminide. The model also missed our pass mark on published processes for Co, Cu, Ni, Pt, W and four nitrides, with no silicide or aluminide among them. They were listed beforehand, but the model was then changed after runs on closely related cycles, and a few weren't calculated. In rev-vdW-DF2 it grew the metal in 13 of 15 that did (7 if every adsorbate crowds every other, and 4 in RPBE), though two of those were only a Cu precursor's own decomposition. The count stayed at 13 until more of nitrogen's steps were added, which made it 14, but that came after these results had been seen, so the gain is no test. It grew the metal in just 2 of 12 more that had been set aside as poorer tests. It grew a conducting nitride in 2 of 10 that did, and only from 450 °C. Of 28 that gave an oxide, another nitride or nothing, it wrongly grew the conductor in 11 (4 with that crowding), and nothing in 14. With O₂ or O₃ as the only co-reactant, all 12 processes of Co, Cu, Ni and W really gave oxides, but it gave the metal in 7. It was off by a mean 122 K (23% of the absolute temperature; +89 K with its sign) in 11 lowest reported temperatures of growth, most of all on the nitrides, against 79 K for guessing their median. In 11 temperatures of decomposition, many only bounds and none on Cu or Ni, it was off by 264 K (51%; +264 K), or 135 K (26%; +84 K) with graphite, against 66 K. Those figures count as 650 °C the 2 that didn't grow below that, and the 7 that didn't decompose (1 with graphite)."], "members": [{"member": "(CH3)2NNH2", "note": "The precursor's carbon has no sink in the model's main runs, so any that stays shuts the face, and limits the growth by assumption. A lack of deposition by the precursor alone, or a window's upper end, is therefore no sign that it's stable. In the other limit, if its carbon can also become graphite with no barrier, which may be too easy, the precursor alone first goes on depositing at 250 °C in rev-vdW-DF2. RhCl3 (which is assumed to be as volatile as RhI3) leaves as fast as its vapour pressure in the model allows at 475 to 650 °C in rev-vdW-DF2; 550 to 650 °C in r²SCAN+rVV10; 525 to 650 °C in optB88-vdW. That rate is an upper bound, and the pressure can be several powers of ten off, so any etching, onset or end of growth there is unsure. ", "rev-vdW-DF2": 0.0, "r²SCAN+rVV10": 0.0, "optB88-vdW": 0.0, "RPBE": 0.0}, {"member": "(CH3)3CNH2", "note": "The precursor's carbon has no sink in the model's main runs, so any that stays shuts the face, and limits the growth by assumption. A lack of deposition by the precursor alone, or a window's upper end, is therefore no sign that it's stable. In the other limit, if its carbon can also become graphite with no barrier, which may be too easy, the precursor alone first goes on depositing at 250 °C in rev-vdW-DF2. RhCl3 (which is assumed to be as volatile as RhI3) leaves as fast as its vapour pressure in the model allows at 475 to 650 °C in rev-vdW-DF2; 550 to 650 °C in r²SCAN+rVV10; 525 to 650 °C in optB88-vdW. That rate is an upper bound, and the pressure can be several powers of ten off, so any etching, onset or end of growth there is unsure.", "rev-vdW-DF2": 0.0, "r²SCAN+rVV10": 0.0, "optB88-vdW": 0.0, "RPBE": 0.0}, {"member": "Al(CH3)3", "note": "The precursor's carbon has no sink in the model's main runs, so any that stays shuts the face, and limits the growth by assumption. A lack of deposition by the precursor alone, or a window's upper end, is therefore no sign that it's stable. In the other limit, if its carbon can also become graphite with no barrier, which may be too easy, the precursor alone first goes on depositing at 250 °C in rev-vdW-DF2. AlCl or RhCl3 (which is assumed to be as volatile as RhI3) leaves as fast as its vapour pressure in the model allows at 475 to 650 °C in rev-vdW-DF2; 300 to 400 and 550 to 650 °C in r²SCAN+rVV10; 525 to 650 °C in optB88-vdW. That rate is an upper bound, and the pressure can be several powers of ten off, so any etching, onset or end of growth there is unsure. It may be saturated, since one layer of Al can reduce about 70 of a monohalide. Growth counts as self-limited at 325 °C in r²SCAN+rVV10, though it's unlimited at a lower temperature. Only thresholds tell the two apart, so it may still rise in step with the dose. Such swings need the model's uniform layer, and may not be real. Near or below the simulated amounts of CHC*, DFT's layers rebuild the face or react, so their saturation is unsure, and a real face may go on reacting.", "rev-vdW-DF2": 0.0, "r²SCAN+rVV10": 0.0, "optB88-vdW": 0.0, "RPBE": 0.0}, {"member": "AlH3(N(CH3)3)", "note": "The precursor's carbon has no sink in the model's main runs, so any that stays shuts the face, and limits the growth by assumption. A lack of deposition by the precursor alone, or a window's upper end, is therefore no sign that it's stable. In the other limit, if its carbon can also become graphite with no barrier, which may be too easy, the precursor alone first goes on depositing at 250 °C in rev-vdW-DF2. That rate is an upper bound, and the pressure can be several powers of ten off, so any etching, onset or end of growth there is unsure. Such swings need the model's uniform layer, and may not be real. Near or below the simulated amounts of AlCl*, DFT's layers rebuild the face or react, so their saturation is unsure, and a real face may go on reacting.", "rev-vdW-DF2": 0.0, "r²SCAN+rVV10": 0.0, "optB88-vdW": 0.0, "RPBE": 0.0}, {"member": "B2H6", "note": "With shared crowding, 50 K. The model keeps such atoms on top, for another dose to remove, so a real film may be less pure, or that solid. The precursor's carbon has no sink in the model's main runs, so any that stays shuts the face, and limits the growth by assumption. A lack of deposition by the precursor alone, or a window's upper end, is therefore no sign that it's stable. In the other limit, if its carbon can also become graphite with no barrier, which may be too easy, the precursor alone first goes on depositing at 250 °C in rev-vdW-DF2. RhCl3 (which is assumed to be as volatile as RhI3) leaves as fast as its vapour pressure in the model allows at 475 to 650 °C in rev-vdW-DF2; 550 to 650 °C in r²SCAN+rVV10; 525 to 650 °C in optB88-vdW. That rate is an upper bound, and the pressure can be several powers of ten off, so any etching, onset or end of growth there is unsure. It may be saturated, since one layer of Si or B can reduce about 70. Near or below the simulated amounts of B*, DFT's layers rebuild the face or react, so their saturation is unsure, and a real face may go on reacting.", "rev-vdW-DF2": 25.0, "r²SCAN+rVV10": 25.0, "RPBE": 0.0}, {"member": "CH3CH(CH3)OH", "note": "The precursor's carbon has no sink in the model's main runs, so any that stays shuts the face, and limits the growth by assumption. A lack of deposition by the precursor alone, or a window's upper end, is therefore no sign that it's stable. In the other limit, if its carbon can also become graphite with no barrier, which may be too easy, the precursor alone first goes on depositing at 250 °C in rev-vdW-DF2. RhCl3 (which is assumed to be as volatile as RhI3) leaves as fast as its vapour pressure in the model allows at 475 to 650 °C in rev-vdW-DF2; 550 to 650 °C in r²SCAN+rVV10; 525 to 650 °C in optB88-vdW. That rate is an upper bound, and the pressure can be several powers of ten off, so any etching, onset or end of growth there is unsure.", "rev-vdW-DF2": 0.0, "r²SCAN+rVV10": 0.0, "optB88-vdW": 0.0, "RPBE": 0.0}, {"member": "CH3CH2I and then H2", "note": "The precursor's carbon has no sink in the model's main runs, so any that stays shuts the face, and limits the growth by assumption. A lack of deposition by the precursor alone, or a window's upper end, is therefore no sign that it's stable. In the other limit, if its carbon can also become graphite with no barrier, which may be too easy, the precursor alone first goes on depositing at 250 °C in rev-vdW-DF2. RhCl3 (which is assumed to be as volatile as RhI3) leaves as fast as its vapour pressure in the model allows at 475 to 650 °C in rev-vdW-DF2; 550 to 650 °C in r²SCAN+rVV10; 525 to 650 °C in optB88-vdW. That rate is an upper bound, and the pressure can be several powers of ten off, so any etching, onset or end of growth there is unsure.", "rev-vdW-DF2": 175.0, "optB88-vdW": 175.0}, {"member": "CH3CH2OH", "note": "The precursor's carbon has no sink in the model's main runs, so any that stays shuts the face, and limits the growth by assumption. A lack of deposition by the precursor alone, or a window's upper end, is therefore no sign that it's stable. In the other limit, if its carbon can also become graphite with no barrier, which may be too easy, the precursor alone first goes on depositing at 250 °C in rev-vdW-DF2. RhCl3 (which is assumed to be as volatile as RhI3) leaves as fast as its vapour pressure in the model allows at 475 to 650 °C in rev-vdW-DF2; 550 to 650 °C in r²SCAN+rVV10; 525 to 650 °C in optB88-vdW. That rate is an upper bound, and the pressure can be several powers of ten off, so any etching, onset or end of growth there is unsure.", "rev-vdW-DF2": 0.0, "r²SCAN+rVV10": 0.0, "optB88-vdW": 0.0, "RPBE": 0.0}, {"member": "CH3OH", "note": "The precursor's carbon has no sink in the model's main runs, so any that stays shuts the face, and limits the growth by assumption. A lack of deposition by the precursor alone, or a window's upper end, is therefore no sign that it's stable. In the other limit, if its carbon can also become graphite with no barrier, which may be too easy, the precursor alone first goes on depositing at 250 °C in rev-vdW-DF2. RhCl3 (which is assumed to be as volatile as RhI3) leaves as fast as its vapour pressure in the model allows at 475 to 650 °C in rev-vdW-DF2; 550 to 650 °C in r²SCAN+rVV10; 525 to 650 °C in optB88-vdW. That rate is an upper bound, and the pressure can be several powers of ten off, so any etching, onset or end of growth there is unsure.", "rev-vdW-DF2": 0.0, "r²SCAN+rVV10": 0.0, "optB88-vdW": 0.0, "RPBE": 0.0}, {"member": "H2", "note": "With shared crowding, 175 K. The precursor's carbon has no sink in the model's main runs, so any that stays shuts the face, and limits the growth by assumption. A lack of deposition by the precursor alone, or a window's upper end, is therefore no sign that it's stable. In the other limit, if its carbon can also become graphite with no barrier, which may be too easy, the precursor alone first goes on depositing at 250 °C in rev-vdW-DF2. RhCl3 (which is assumed to be as volatile as RhI3) leaves as fast as its vapour pressure in the model allows at 475 to 650 °C in rev-vdW-DF2; 550 to 650 °C in r²SCAN+rVV10; 525 to 650 °C in optB88-vdW. That rate is an upper bound, and the pressure can be several powers of ten off, so any etching, onset or end of growth there is unsure."}, {"member": "H2O", "note": "The precursor's carbon has no sink in the model's main runs, so any that stays shuts the face, and limits the growth by assumption. A lack of deposition by the precursor alone, or a window's upper end, is therefore no sign that it's stable. In the other limit, if its carbon can also become graphite with no barrier, which may be too easy, the precursor alone first goes on depositing at 250 °C in rev-vdW-DF2. RhCl3 (which is assumed to be as volatile as RhI3) leaves as fast as its vapour pressure in the model allows at 475 to 650 °C in rev-vdW-DF2; 550 to 650 °C in r²SCAN+rVV10; 525 to 650 °C in optB88-vdW. That rate is an upper bound, and the pressure can be several powers of ten off, so any etching, onset or end of growth there is unsure.", "rev-vdW-DF2": 0.0, "r²SCAN+rVV10": 0.0, "optB88-vdW": 0.0, "RPBE": 0.0}, {"member": "H2O2", "note": "With shared crowding, 0 K. The model keeps such atoms on top, for another dose to remove, so a real film may be less pure, or that solid. The precursor's carbon has no sink in the model's main runs, so any that stays shuts the face, and limits the growth by assumption. A lack of deposition by the precursor alone, or a window's upper end, is therefore no sign that it's stable. In the other limit, if its carbon can also become graphite with no barrier, which may be too easy, the precursor alone first goes on depositing at 250 °C in rev-vdW-DF2. RhCl3 (which is assumed to be as volatile as RhI3) leaves as fast as its vapour pressure in the model allows at 475 to 650 °C in rev-vdW-DF2; 550 to 650 °C in r²SCAN+rVV10; 525 to 650 °C in optB88-vdW. That rate is an upper bound, and the pressure can be several powers of ten off, so any etching, onset or end of growth there is unsure.", "rev-vdW-DF2": 175.0, "RPBE": 0.0}, {"member": "HCHO", "note": "The precursor's carbon has no sink in the model's main runs, so any that stays shuts the face, and limits the growth by assumption. A lack of deposition by the precursor alone, or a window's upper end, is therefore no sign that it's stable. In the other limit, if its carbon can also become graphite with no barrier, which may be too easy, the precursor alone first goes on depositing at 250 °C in rev-vdW-DF2. RhCl3 (which is assumed to be as volatile as RhI3) leaves as fast as its vapour pressure in the model allows at 475 to 650 °C in rev-vdW-DF2; 550 to 650 °C in r²SCAN+rVV10; 525 to 650 °C in optB88-vdW. That rate is an upper bound, and the pressure can be several powers of ten off, so any etching, onset or end of growth there is unsure.", "rev-vdW-DF2": 175.0}, {"member": "HCOOH", "note": "With shared crowding, 0 K. The precursor's carbon has no sink in the model's main runs, so any that stays shuts the face, and limits the growth by assumption. A lack of deposition by the precursor alone, or a window's upper end, is therefore no sign that it's stable. In the other limit, if its carbon can also become graphite with no barrier, which may be too easy, the precursor alone first goes on depositing at 250 °C in rev-vdW-DF2. RhCl3 (which is assumed to be as volatile as RhI3) leaves as fast as its vapour pressure in the model allows at 475 to 650 °C in rev-vdW-DF2; 550 to 650 °C in r²SCAN+rVV10; 525 to 650 °C in optB88-vdW. That rate is an upper bound, and the pressure can be several powers of ten off, so any etching, onset or end of growth there is unsure. Such swings need the model's uniform layer, and may not be real.", "rev-vdW-DF2": 175.0, "RPBE": 0.0}, {"member": "HI and then H2", "note": "The precursor's carbon has no sink in the model's main runs, so any that stays shuts the face, and limits the growth by assumption. A lack of deposition by the precursor alone, or a window's upper end, is therefore no sign that it's stable. In the other limit, if its carbon can also become graphite with no barrier, which may be too easy, the precursor alone first goes on depositing at 250 °C in rev-vdW-DF2. RhCl3 (which is assumed to be as volatile as RhI3) leaves as fast as its vapour pressure in the model allows at 475 to 650 °C in rev-vdW-DF2; 550 to 650 °C in r²SCAN+rVV10; 525 to 650 °C in optB88-vdW. That rate is an upper bound, and the pressure can be several powers of ten off, so any etching, onset or end of growth there is unsure.", "rev-vdW-DF2": 175.0}, {"member": "N2H4", "note": "With shared crowding, 75 K. The precursor's carbon has no sink in the model's main runs, so any that stays shuts the face, and limits the growth by assumption. A lack of deposition by the precursor alone, or a window's upper end, is therefore no sign that it's stable. In the other limit, if its carbon can also become graphite with no barrier, which may be too easy, the precursor alone first goes on depositing at 250 °C in rev-vdW-DF2. RhCl3 (which is assumed to be as volatile as RhI3) leaves as fast as its vapour pressure in the model allows at 475 to 650 °C in rev-vdW-DF2; 550 to 650 °C in r²SCAN+rVV10; 525 to 650 °C in optB88-vdW. That rate is an upper bound, and the pressure can be several powers of ten off, so any etching, onset or end of growth there is unsure.", "r²SCAN+rVV10": 175.0, "RPBE": 0.0}, {"member": "N2O", "note": "The precursor's carbon has no sink in the model's main runs, so any that stays shuts the face, and limits the growth by assumption. A lack of deposition by the precursor alone, or a window's upper end, is therefore no sign that it's stable. In the other limit, if its carbon can also become graphite with no barrier, which may be too easy, the precursor alone first goes on depositing at 250 °C in rev-vdW-DF2. RhCl3 (which is assumed to be as volatile as RhI3) leaves as fast as its vapour pressure in the model allows at 475 to 650 °C in rev-vdW-DF2; 550 to 650 °C in r²SCAN+rVV10; 525 to 650 °C in optB88-vdW. That rate is an upper bound, and the pressure can be several powers of ten off, so any etching, onset or end of growth there is unsure.", "rev-vdW-DF2": 0.0, "r²SCAN+rVV10": 0.0, "optB88-vdW": 25.0, "RPBE": 0.0}, {"member": "NH3", "note": "Its outcome depends on steps whose tops weren't found. The precursor's carbon has no sink in the model's main runs, so any that stays shuts the face, and limits the growth by assumption. A lack of deposition by the precursor alone, or a window's upper end, is therefore no sign that it's stable. In the other limit, if its carbon can also become graphite with no barrier, which may be too easy, the precursor alone first goes on depositing at 250 °C in rev-vdW-DF2. RhCl3 (which is assumed to be as volatile as RhI3) leaves as fast as its vapour pressure in the model allows at 475 to 650 °C in rev-vdW-DF2; 550 to 650 °C in r²SCAN+rVV10; 525 to 650 °C in optB88-vdW. That rate is an upper bound, and the pressure can be several powers of ten off, so any etching, onset or end of growth there is unsure.", "rev-vdW-DF2": 0.0, "optB88-vdW": 0.0, "RPBE": 0.0}, {"member": "NH3 and then H2", "note": "The precursor's carbon has no sink in the model's main runs, so any that stays shuts the face, and limits the growth by assumption. A lack of deposition by the precursor alone, or a window's upper end, is therefore no sign that it's stable. In the other limit, if its carbon can also become graphite with no barrier, which may be too easy, the precursor alone first goes on depositing at 250 °C in rev-vdW-DF2. RhCl3 (which is assumed to be as volatile as RhI3) leaves as fast as its vapour pressure in the model allows at 475 to 650 °C in rev-vdW-DF2; 550 to 650 °C in r²SCAN+rVV10; 525 to 650 °C in optB88-vdW. That rate is an upper bound, and the pressure can be several powers of ten off, so any etching, onset or end of growth there is unsure."}, {"member": "O2", "note": "At 250 °C rev-vdW-DF2 favours solid RhO2 after O2, by 0.34 eV an atom. The model keeps such atoms on top, for another dose to remove, so a real film may be less pure, or that solid. The precursor's carbon has no sink in the model's main runs, so any that stays shuts the face, and limits the growth by assumption. A lack of deposition by the precursor alone, or a window's upper end, is therefore no sign that it's stable. In the other limit, if its carbon can also become graphite with no barrier, which may be too easy, the precursor alone first goes on depositing at 250 °C in rev-vdW-DF2. RhCl3 (which is assumed to be as volatile as RhI3) or RhO2 leaves as fast as its vapour pressure in the model allows at 475 to 650 °C in rev-vdW-DF2; 550 to 650 °C in r²SCAN+rVV10; 525 to 650 °C in optB88-vdW; 350 to 400 °C in RPBE. That rate is an upper bound, and the pressure can be several powers of ten off, so any etching, onset or end of growth there is unsure.", "rev-vdW-DF2": 25.0, "RPBE": 0.0}, {"member": "O2 and then CH3OH", "note": "At 250 °C rev-vdW-DF2 favours solid RhO2 after O2, by 0.34 eV an atom; and RhO2 after CH3OH, by 0.20 eV an atom. The model keeps such atoms on top, for another dose to remove, so a real film may be less pure, or that solid. The precursor's carbon has no sink in the model's main runs, so any that stays shuts the face, and limits the growth by assumption. A lack of deposition by the precursor alone, or a window's upper end, is therefore no sign that it's stable. In the other limit, if its carbon can also become graphite with no barrier, which may be too easy, the precursor alone first goes on depositing at 250 °C in rev-vdW-DF2. RhCl3 (which is assumed to be as volatile as RhI3) or RhO2 leaves as fast as its vapour pressure in the model allows at 475 to 650 °C in rev-vdW-DF2; 550 to 650 °C in r²SCAN+rVV10; 525 to 650 °C in optB88-vdW; 350 to 400 °C in RPBE. That rate is an upper bound, and the pressure can be several powers of ten off, so any etching, onset or end of growth there is unsure.", "RPBE": 0.0}, {"member": "O2 and then H2", "note": "The precursor's carbon has no sink in the model's main runs, so any that stays shuts the face, and limits the growth by assumption. A lack of deposition by the precursor alone, or a window's upper end, is therefore no sign that it's stable. In the other limit, if its carbon can also become graphite with no barrier, which may be too easy, the precursor alone first goes on depositing at 250 °C in rev-vdW-DF2. RhCl3 (which is assumed to be as volatile as RhI3) or RhO2 leaves as fast as its vapour pressure in the model allows at 475 to 650 °C in rev-vdW-DF2; 550 to 650 °C in r²SCAN+rVV10; 525 to 650 °C in optB88-vdW; 350 to 400 °C in RPBE. That rate is an upper bound, and the pressure can be several powers of ten off, so any etching, onset or end of growth there is unsure. At 75 °C in optB88-vdW the face grows under a layer of RhCl3*, whose volatility is assumed and whose size is rough, so that growth may be false.", "rev-vdW-DF2": 250.0}, {"member": "O2 and then NH3", "note": "With shared crowding, 50 K. At 250 °C rev-vdW-DF2 favours solid RhO2 after O2, by 0.34 eV an atom. The model keeps such atoms on top, for another dose to remove, so a real film may be less pure, or that solid. The precursor's carbon has no sink in the model's main runs, so any that stays shuts the face, and limits the growth by assumption. A lack of deposition by the precursor alone, or a window's upper end, is therefore no sign that it's stable. In the other limit, if its carbon can also become graphite with no barrier, which may be too easy, the precursor alone first goes on depositing at 250 °C in rev-vdW-DF2. RhCl3 (which is assumed to be as volatile as RhI3) or RhO2 leaves as fast as its vapour pressure in the model allows at 475 to 650 °C in rev-vdW-DF2; 550 to 650 °C in r²SCAN+rVV10; 525 to 650 °C in optB88-vdW; 350 to 400 °C in RPBE. That rate is an upper bound, and the pressure can be several powers of ten off, so any etching, onset or end of growth there is unsure. Such swings need the model's uniform layer, and may not be real.", "RPBE": 0.0}, {"member": "O3", "note": "At 250 °C rev-vdW-DF2 favours solid RhO2 after O3, by 1.28 eV an atom. The model keeps such atoms on top, for another dose to remove, so a real film may be less pure, or that solid. The precursor's carbon has no sink in the model's main runs, so any that stays shuts the face, and limits the growth by assumption. A lack of deposition by the precursor alone, or a window's upper end, is therefore no sign that it's stable. In the other limit, if its carbon can also become graphite with no barrier, which may be too easy, the precursor alone first goes on depositing at 250 °C in rev-vdW-DF2. RhCl3 (which is assumed to be as volatile as RhI3) or RhO2 leaves as fast as its vapour pressure in the model allows at 475 to 650 °C in rev-vdW-DF2; 550 to 650 °C in r²SCAN+rVV10; 525 to 650 °C in optB88-vdW; 350 °C in RPBE. That rate is an upper bound, and the pressure can be several powers of ten off, so any etching, onset or end of growth there is unsure.", "RPBE": 0.0}, {"member": "O3 and then H2", "note": "At 175 °C rev-vdW-DF2 favours solid RhO2 after O3, by 1.38 eV an atom. The model keeps such atoms on top, for another dose to remove, so a real film may be less pure, or that solid. The precursor's carbon has no sink in the model's main runs, so any that stays shuts the face, and limits the growth by assumption. A lack of deposition by the precursor alone, or a window's upper end, is therefore no sign that it's stable. In the other limit, if its carbon can also become graphite with no barrier, which may be too easy, the precursor alone first goes on depositing at 250 °C in rev-vdW-DF2. RhCl3 (which is assumed to be as volatile as RhI3) leaves as fast as its vapour pressure in the model allows at 475 to 650 °C in rev-vdW-DF2; 550 to 650 °C in r²SCAN+rVV10; 525 to 650 °C in optB88-vdW. That rate is an upper bound, and the pressure can be several powers of ten off, so any etching, onset or end of growth there is unsure. Such swings need the model's uniform layer, and may not be real. At 75 °C in optB88-vdW the face grows under a layer of RhCl3*, whose volatility is assumed and whose size is rough, so that growth may be false.", "rev-vdW-DF2": 250.0}, {"member": "Si2H6", "note": "The precursor's carbon has no sink in the model's main runs, so any that stays shuts the face, and limits the growth by assumption. A lack of deposition by the precursor alone, or a window's upper end, is therefore no sign that it's stable. In the other limit, if its carbon can also become graphite with no barrier, which may be too easy, the precursor alone first goes on depositing at 250 °C in rev-vdW-DF2. RhCl3 (which is assumed to be as volatile as RhI3) leaves as fast as its vapour pressure in the model allows at 475 to 650 °C in rev-vdW-DF2; 550 to 650 °C in r²SCAN+rVV10; 525 to 650 °C in optB88-vdW. That rate is an upper bound, and the pressure can be several powers of ten off, so any etching, onset or end of growth there is unsure. It may be saturated, since one layer of Si or B can reduce about 70.", "rev-vdW-DF2": 0.0, "r²SCAN+rVV10": 0.0, "optB88-vdW": 0.0, "RPBE": 0.0}, {"member": "SiH4", "note": "The precursor's carbon has no sink in the model's main runs, so any that stays shuts the face, and limits the growth by assumption. A lack of deposition by the precursor alone, or a window's upper end, is therefore no sign that it's stable. In the other limit, if its carbon can also become graphite with no barrier, which may be too easy, the precursor alone first goes on depositing at 250 °C in rev-vdW-DF2. RhCl3 (which is assumed to be as volatile as RhI3) leaves as fast as its vapour pressure in the model allows at 475 to 650 °C in rev-vdW-DF2; 550 to 650 °C in r²SCAN+rVV10; 525 to 650 °C in optB88-vdW. That rate is an upper bound, and the pressure can be several powers of ten off, so any etching, onset or end of growth there is unsure. It may be saturated, since one layer of Si or B can reduce about 70. At 75 °C in RPBE the cycles don't settle, but swing, and their mean is given. Such swings need the model's uniform layer, and may not be real.", "rev-vdW-DF2": 0.0, "r²SCAN+rVV10": 0.0, "optB88-vdW": 0.0, "RPBE": 0.0}, {"member": "Zn(C2H5)2", "note": "The precursor's carbon has no sink in the model's main runs, so any that stays shuts the face, and limits the growth by assumption. A lack of deposition by the precursor alone, or a window's upper end, is therefore no sign that it's stable. In the other limit, if its carbon can also become graphite with no barrier, which may be too easy, the precursor alone first goes on depositing at 250 °C in rev-vdW-DF2. That rate is an upper bound, and the pressure can be several powers of ten off, so any etching, onset or end of growth there is unsure. It may be saturated, since one layer of Zn can reduce about 45 of a monohalide. Only thresholds tell the two apart, so it may still rise in step with the dose. Near or below the simulated amounts of CHC*, DFT's layers rebuild the face or react, so their saturation is unsure, and a real face may go on reacting.", "rev-vdW-DF2": 0.0, "r²SCAN+rVV10": 0.0, "optB88-vdW": 0.0, "RPBE": 0.0}, {"member": "chd", "note": "With shared crowding, 0 K. The model keeps such atoms on top, for another dose to remove, so a real film may be less pure, or that solid. The precursor's carbon has no sink in the model's main runs, so any that stays shuts the face, and limits the growth by assumption. A lack of deposition by the precursor alone, or a window's upper end, is therefore no sign that it's stable. In the other limit, if its carbon can also become graphite with no barrier, which may be too easy, the precursor alone first goes on depositing at 250 °C in rev-vdW-DF2. RhCl3 (which is assumed to be as volatile as RhI3) leaves as fast as its vapour pressure in the model allows at 475 to 650 °C in rev-vdW-DF2; 550 to 650 °C in r²SCAN+rVV10; 525 to 650 °C in optB88-vdW. That rate is an upper bound, and the pressure can be several powers of ten off, so any etching, onset or end of growth there is unsure. Such swings need the model's uniform layer, and may not be real.", "optB88-vdW": 25.0, "RPBE": 0.0}]}]}